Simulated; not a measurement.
{"material": "P2₁/c Co₂Al₉(101) on P-4m2 AlGaAs₂(100) [zincblende (110)]", "family": "metals on semiconductors and insulators", "design": {"substrate": "AlGaAs2", "film": "Co2Al9", "fit": 1}, "method": "One abrupt interface between two stoichiometric slabs in vacuum, at 0 K, with the film strained to the substrate. Indices are on the axes of each space group's standard setting. Each crystal was relaxed beforehand in r²SCAN+rVV10 in VASP. The learned potential PET-MAD ranked its faces and endings, and with D3 chose the arrangement, and but for magnetic metals and some other magnets set the film's thinning and inner displacements and each slab's far face, which DFT holds as they are. r²SCAN+rVV10 in our DFT code (PAW, 480 eV, dipole correction) relaxed up to 6 Å on each side of the interface, and the same atoms of each slab alone, for up to three pairs of endings. The values are those of the pair with the highest work of separation less the cost of its two cuts, which is the potential's less what the bare slabs gain in DFT. Band edges are those of the unstrained bulk crystals in HSE06, plus any spin–orbit shift from r²SCAN in VASP, lined up by the atoms' potentials in each slab's middle, and followed to the interface along any field there.", "check_against_measurements": {"summary": "The barriers were compared with published measurements on 249 pairs, whatever face was measured and with a pair's two barriers related by its measured gap, and were 0.45 eV off for electrons and 0.53 for holes (root mean square), with the largest misses on wide gaps. Their differences between two substrates under one metal beat predicting none, though for electrons only narrowly without the gaps of over 5 eV, but those between two metals on one substrate didn't: they were 0.44 eV off against 0.38, though 70% of those measured at 0.2 eV or more had the right sign. The works were compared with those of 62 pairs, mostly from liquid drops on ceramics or glass and then raised by 28% (the median by which the solid metals' calculated surface energies exceed their liquids' measured surface tensions), and were 0.76 J/m² too high on average, most of all on nitrides, SiC and diamond, and their differences were worse than predicting none (1.04 against 0.54 J/m²). The dipole is unchecked. Where two metals' barriers were calculated to differ by 0.65 eV or more, the measured difference was typically a third of that, so a ranking of metals is the calculation's, and may not hold in real contacts. The 25 electron barriers that were calculated at 0.6 eV or less, with 1.5 eV or more for holes, were 0.5 eV too low on average. About a fifth of the library was added after this comparison: most of its magnets, ordered alloys and semimetals, every crystal of over 24 atoms, and those with Pr, Nd or a noble gas. Eleven electron barriers with those metals, seven of them Cr's, were then 0.77 eV off, or 0.43 without Cr on BN, which was 2.2 eV too low. Three more were stopped unfinished.", "properties": {"electron barrier": {"bar": "missed, with an error in a change of substrate of 0.63 eV, against a bar of 0.40 and 1.31 for predicting no change", "least_change_taken_as_resolved": "0.65 eV"}, "hole barrier": {"bar": "missed, with an error in a change of substrate of 0.80 eV, against a bar of 0.40 and 1.71 for predicting no change", "least_change_taken_as_resolved": "0.8 eV"}}, "failed": {"a barrier's change between two metals on one substrate": "an error of 0.44 eV, against a bar of 0.40 and 0.38 for predicting no change", "work of separation": "an error in a change of 1.04 J/m², against a bar of 0.45 and 0.54 for predicting no change"}}, "known_limit": "Against measurements of liquid metals on crystals with a gap, this method's works of separation did worse than predicting no change. They are those of ideal, clean faces, and can be many times the measured ones, above all on diamond, SiC and nitrides.", "warnings": ["Under this face, AlGaAs₂'s ordered cell has planes with unlike shares of Ga and Al, where a random alloy's are alike. So its bare levels and the values belong to this ordering and ending, and needn't be the alloy's.", "AlGaAs₂ is a small ordered cell, which stands for a crystal whose mixed atoms are usually disordered. Its gap and band edges may differ from a random one's by a few tenths of an eV.", "Nothing tests how far the two crystals would react in time, or whether this interface could be grown. Other faces, endings or oxygen contents can give very different values."], "caution": "Some of these results are doubtful; see the notes after them.", "substrate": {"formula": "AlGaAs2", "space_group": "P-4m2", "lattice_lengths_A": [3.996, 3.996, 5.672], "face": "(100)", "cells_in_the_ending": 1, "outer_planes_before_relaxing": "AlAs, GaAs at 2.0 Å", "on_the_relaxed_bare_face": "each element's outermost atom lies at a depth of 0.0 Å for As, 0.7 Å for Al and 2.1 Å for Ga", "hse06_gap_eV": 1.75, "r2scan_rvv10_gap_without_spin_orbit_coupling_eV": 1.46, "spin_orbit_coupling_included": true, "bare_ionisation_energy_eV": 5.41, "bare_electron_affinity_eV": 3.66}, "film": {"formula": "Co2Al9", "space_group": "P2_1/c", "lattice_lengths_A": [6.127, 6.216, 8.448], "face": "(101)", "cells_in_the_ending": 1, "outer_planes_before_relaxing": "CoAl, Al₂ at 0.4 Å, Al₂ at 0.7 Å, Al₂ at 1.1 Å", "on_the_relaxed_bare_face": "each element's outermost atom lies at a depth of 0.0 Å for Co and 0.1 Å for Al", "note": "The lattice lengths are the unstrained crystal's, and the bare levels the strained film's.", "bare_work_function_eV": 4.21}, "fit": "2 cells of Co₂Al₉(101) on 6 of AlGaAs₂(100), with [10-1] along [001], in 136.0 Å² and 254 atoms; the film is strained by +4.3% and −3.6% in the plane and +0.1% along its normal", "values": {"electron_barrier_eV": 0.93, "hole_barrier_eV": 0.82, "work_of_separation_J_per_m2": 1.38, "shortest_distance_across_A": 2.31, "interface_dipole_eV": -0.38}, "standard_errors": {"work_of_separation_J_per_m2": 0.05, "electron_barrier_eV": 0.01, "hole_barrier_eV": 0.01, "interface_dipole_eV": 0.06, "shortest_distance_across_A": 0.04}, "definitions": {"electron_barrier_eV": "The substrate's conduction edge less the Fermi level.", "hole_barrier_eV": "The Fermi level less the substrate's valence edge.", "work_of_separation_J_per_m2": "The energy to part the interface into two relaxed slabs, with the film still strained.", "shortest_distance_across_A": "The shortest distance between an atom of the substrate and one of the film.", "interface_dipole_eV": "How far joining raises the film's levels against the substrate's, from where a common vacuum level puts them.", "standard_errors": "Rough allowances for tied endings, a field in a slab, charge in r²SCAN's bands or a semimetal's gap on the k-mesh. They aren't statistical, and leave out the method's own error."}, "search": ["the learned potential PET-MAD, with D3's dispersion, relaxed 96 placings of 6 pairs of endings, and has a work of separation of 1.50 J/m² for this one", "AlGaAs₂ ends, before relaxing and in one cell of its face, in AlAs, GaAs at 2.0 Å", "Co₂Al₉ ends, before relaxing and in one cell of its face, in CoAl, Al₂ at 0.4 Å, Al₂ at 0.7 Å, Al₂ at 1.1 Å", "AlGaAs₂'s indices are on its ordered cell's axes, and its (100) is the (110) face of its parent zincblende"], "other_endings": ["in the same DFT with Co₂Al₉ ending in Co, Al at 0.5 Å, CoAl at 1.0 Å, Al₂ at 1.3 Å, which ranks 0.03 J/m² behind: electron barrier 0.91 eV, hole barrier 0.84 eV, dipole −0.25 eV and work of separation 1.47 J/m², with a bare work function of 4.32 eV for Co₂Al₉ and Co–Al nearest across (its joined cell's furthest atom, of Al, moved 1.34 Å; less sure, for a rearranged joined cell and a rearranged bare slab)", "in the same DFT with AlGaAs₂ ending in GaAs, AlAs at 2.0 Å and Co₂Al₉ ending in Co, Al at 0.5 Å, CoAl at 1.0 Å, Al₂ at 1.3 Å, which ranks 0.11 J/m² behind: electron barrier 0.96 eV, hole barrier 0.79 eV, dipole −0.39 eV and work of separation 1.40 J/m², with a bare ionisation energy of 5.51 eV for AlGaAs₂, a bare work function of 4.32 eV for Co₂Al₉ and Co–Ga nearest across (its joined cell's furthest atom, of Al, moved 1.29 Å; less sure, for a rearranged joined cell and a rearranged bare slab)", "another pair of endings ties with the first, in this ranking or in the potential's alone, so its values could have come first"], "bonding": "shortest distance across 2.31 Å (Co–As, the film's atom first); contacts within 1.17 times their covalent radii and 0.7 Å of both atoms' shortest: Co–As 2.2 per nm² at 2.31–2.55 Å, Co–Al 2.9 per nm² at 2.41–2.80 Å, Al–As 5.9 per nm² at 2.44–2.74 Å, Al–Al 6.6 per nm² at 2.62–2.82 Å", "structure": {"cell_A": [[0.0, 11.344, 0.0], [-11.988, 0.0, 0.0], [0.0, 0.0, 50.4]], "symbols": "Ga As Al As Ga As Al As Ga As Al As Ga As Al As Ga As Al As Ga As Al As Ga As Al As Ga As Al As Ga As Al As Ga As Al As Ga As Al As Ga As Al As Ga As Al As Ga As Al As Ga As Al As Ga As Al As Ga As Al As Ga As Al As Ga As Al As Ga As Al As Ga As Al As Ga As Al As Ga As Al As Ga As Al As Ga As Al As Ga As Al As Ga As Al As Ga As Al As Ga As Al As Ga As Al As Ga As Al As Ga As Al As Ga As Al As Ga As Al As Ga As Al As Ga As Al As Al Co Al Al Al Al Al Al Al Al Co Al Co Al Al Al Al Al Al Al Al Co Al Co Al Al Al Al Al Al Al Al Co Al Co Al Al Al Al Al Al Al Al Co Al Co Al Al Al Al Al Al Al Al Co Al Co Al Al Al Al Al Al Al Al Co Al Co Al Al Al Al Al Al Al Al Co Al Co Al Al Al Al Al Al Al Al Co Al Co Al Al Al Al Al Al Al Al Co Al Co Al Al Al Al Al Al Al Al Co", "substrate_atoms": 144, "positions_from_the_learned_potential_A": [[-7.99, 10.93, 8.36], [-6.0, 4.08, 7.67], [-5.99, 2.85, 9.8], [-7.99, 1.43, 9.92], [-7.99, 11.33, 11.91], [-5.99, 4.22, 11.87], [-5.99, 2.84, 13.89], [-7.99, 1.42, 13.89], [-7.99, 0.0, 15.89], [-5.99, 4.25, 15.89], [-5.99, 2.84, 17.89], [-7.99, 1.42, 17.89], [-7.99, 0.0, 19.89], [-5.99, 4.25, 19.89], [-5.99, 2.84, 21.88], [-7.99, 1.42, 21.88], [-7.99, 0.0, 23.88], [-5.99, 4.25, 23.88], [-5.96, 2.85, 25.89], [-7.98, 1.47, 25.83], [-8.04, 0.03, 27.77], [-5.94, 4.21, 27.97], [-6.06, 2.58, 29.82], [-8.4, 1.55, 29.63], [-7.99, 5.25, 8.36], [-6.0, 9.75, 7.67], [-5.99, 8.52, 9.8], [-7.99, 7.1, 9.92], [-7.99, 5.65, 11.91], [-5.99, 9.89, 11.87], [-5.99, 8.51, 13.89], [-7.99, 7.09, 13.89], [-7.99, 5.67, 15.89], [-5.99, 9.92, 15.89], [-5.99, 8.51, 17.89], [-7.99, 7.09, 17.89], [-7.99, 5.67, 19.89], [-5.99, 9.92, 19.89], [-5.99, 8.51, 21.88], [-7.99, 7.09, 21.88], [-7.99, 5.67, 23.88], [-5.99, 9.92, 23.88], [-6.0, 8.57, 25.95], [-7.96, 7.1, 25.88], [-7.98, 5.58, 27.78], [-6.06, 9.96, 28.02], [-6.3, 8.67, 30.2], [-7.97, 6.86, 29.9], [-4.0, 10.93, 8.36], [-2.0, 4.08, 7.67], [-2.0, 2.85, 9.8], [-4.0, 1.43, 9.92], [-3.99, 11.33, 11.91], [-2.0, 4.22, 11.87], [-2.0, 2.84, 13.89], [-4.0, 1.42, 13.89], [-4.0, 0.0, 15.89], [-2.0, 4.25, 15.89], [-2.0, 2.84, 17.89], [-4.0, 1.42, 17.89], [-4.0, 0.0, 19.89], [-2.0, 4.25, 19.89], [-2.0, 2.84, 21.88], [-4.0, 1.42, 21.88], [-4.0, 0.0, 23.88], [-2.0, 4.25, 23.88], [-2.02, 2.86, 25.9], [-3.99, 1.4, 25.86], [-3.97, 11.24, 27.78], [-2.0, 4.35, 27.89], [-1.8, 3.07, 29.97], [-3.64, 1.44, 29.61], [-4.0, 5.25, 8.36], [-2.0, 9.75, 7.67], [-2.0, 8.52, 9.8], [-4.0, 7.1, 9.92], [-3.99, 5.65, 11.91], [-2.0, 9.89, 11.87], [-2.0, 8.51, 13.89], [-4.0, 7.09, 13.89], [-4.0, 5.67, 15.89], [-2.0, 9.92, 15.89], [-2.0, 8.51, 17.89], [-4.0, 7.09, 17.89], [-4.0, 5.67, 19.89], [-2.0, 9.92, 19.89], [-2.0, 8.51, 21.88], [-4.0, 7.09, 21.88], [-4.0, 5.67, 23.88], [-2.0, 9.92, 23.88], [-2.01, 8.5, 25.89], [-4.03, 7.12, 25.92], [-4.01, 5.76, 27.97], [-1.98, 9.82, 27.96], [-1.92, 8.65, 30.2], [-4.16, 7.28, 30.0], [-0.0, 10.93, 8.36], [-9.99, 4.08, 7.67], [-9.99, 2.85, 9.8], [-0.0, 1.43, 9.92], [-11.98, 11.33, 11.91], [-9.99, 4.22, 11.87], [-9.99, 2.84, 13.89], [0.0, 1.42, 13.89], [0.0, 0.0, 15.89], [-9.99, 4.25, 15.89], [-9.99, 2.84, 17.89], [0.0, 1.42, 17.89], [0.0, 0.0, 19.89], [-9.99, 4.25, 19.89], [-9.99, 2.84, 21.88], [0.0, 1.42, 21.88], [0.0, 0.0, 23.88], [-9.99, 4.25, 23.88], [-10.01, 2.83, 25.9], [-0.03, 1.43, 25.87], [-0.04, 11.31, 27.82], [-10.01, 4.26, 27.91], [-9.83, 3.62, 30.3], [-11.91, 1.51, 29.7], [-0.0, 5.25, 8.36], [-9.99, 9.75, 7.67], [-9.99, 8.52, 9.8], [-0.0, 7.1, 9.92], [-11.98, 5.65, 11.91], [-9.99, 9.89, 11.87], [-9.99, 8.51, 13.89], [0.0, 7.09, 13.89], [0.0, 5.67, 15.89], [-9.99, 9.92, 15.89], [-9.99, 8.51, 17.89], [0.0, 7.09, 17.89], [0.0, 5.67, 19.89], [-9.99, 9.92, 19.89], [-9.99, 8.51, 21.88], [0.0, 7.09, 21.88], [0.0, 5.67, 23.88], [-9.99, 9.92, 23.88], [-9.97, 8.48, 25.82], [-0.0, 7.14, 25.81], [-11.97, 5.68, 27.72], [-10.0, 9.93, 27.77], [-9.96, 8.34, 29.55], [-0.03, 6.97, 29.82], [-0.75, 10.85, 42.73], [-1.51, 1.63, 42.13], [-2.56, 5.6, 42.16], [-3.37, 3.01, 41.8], [-1.74, 8.56, 41.72], [-0.18, 6.42, 41.47], [-3.09, 0.0, 41.46], [-11.11, 9.47, 41.14], [-0.46, 3.71, 41.47], [-11.57, 1.08, 40.93], [-10.42, 4.93, 40.86], [-9.81, 7.16, 40.36], [-3.08, 9.36, 39.92], [-1.9, 1.91, 39.81], [-1.04, 10.55, 39.51], [-2.45, 4.88, 39.49], [-10.4, 2.96, 39.21], [-1.43, 7.65, 39.1], [-11.45, 5.73, 38.84], [-9.99, 0.1, 38.83], [-10.94, 8.74, 38.5], [-0.05, 1.23, 38.47], [-0.76, 3.48, 37.96], [-1.46, 5.73, 37.5], [-2.6, 9.56, 37.46], [-3.53, 6.87, 37.18], [-2.02, 1.19, 37.12], [-0.11, 10.61, 36.87], [-3.11, 4.05, 36.76], [-11.03, 2.14, 36.51], [-0.52, 7.77, 36.47], [-11.61, 5.08, 36.14], [-10.45, 8.9, 36.06], [-9.76, 11.17, 35.72], [-3.06, 2.03, 35.15], [-1.94, 5.87, 35.12], [-1.01, 3.19, 34.7], [-2.32, 8.96, 34.8], [-10.57, 7.05, 34.38], [-1.49, 0.41, 34.16], [-11.59, 9.82, 34.18], [-9.99, 4.26, 34.24], [-10.85, 1.3, 33.76], [-0.1, 5.22, 33.69], [-1.24, 7.24, 33.02], [-1.44, 9.57, 32.48], [-2.86, 2.28, 32.7], [-2.89, 11.23, 31.54], [-1.96, 4.75, 32.23], [-11.78, 3.25, 32.16], [-3.62, 8.63, 32.4], [-10.84, 5.79, 31.79], [-0.16, 0.08, 31.69], [-11.41, 8.78, 31.69], [-10.21, 1.52, 31.34], [-6.74, 10.85, 42.73], [-7.51, 1.63, 42.13], [-8.55, 5.6, 42.16], [-9.37, 3.01, 41.8], [-7.74, 8.56, 41.72], [-6.17, 6.42, 41.47], [-9.09, 0.0, 41.46], [-5.12, 9.47, 41.14], [-6.45, 3.71, 41.47], [-5.57, 1.08, 40.93], [-4.43, 4.93, 40.86], [-3.82, 7.16, 40.36], [-9.08, 9.36, 39.92], [-7.9, 1.91, 39.81], [-7.04, 10.55, 39.51], [-8.44, 4.88, 39.49], [-4.41, 2.96, 39.21], [-7.42, 7.65, 39.1], [-5.46, 5.73, 38.84], [-3.99, 0.1, 38.83], [-4.95, 8.74, 38.5], [-6.05, 1.23, 38.47], [-6.75, 3.48, 37.96], [-7.46, 5.73, 37.5], [-8.59, 9.56, 37.46], [-9.53, 6.87, 37.18], [-8.01, 1.19, 37.12], [-6.11, 10.61, 36.87], [-9.1, 4.05, 36.76], [-4.99, 2.12, 36.53], [-6.54, 7.8, 36.44], [-5.59, 5.14, 36.14], [-4.42, 8.91, 36.1], [-3.71, 11.15, 35.68], [-9.1, 2.1, 35.19], [-7.94, 5.96, 35.03], [-6.98, 3.2, 34.9], [-8.48, 8.89, 34.69], [-4.35, 7.02, 34.52], [-7.55, 0.4, 34.32], [-5.7, 9.75, 34.37], [-4.0, 4.11, 34.21], [-5.02, 1.28, 33.89], [-6.01, 5.31, 33.67], [-6.63, 7.51, 33.19], [-7.4, 9.71, 32.64], [-8.68, 2.56, 32.8], [-9.5, 10.7, 32.19], [-8.02, 5.22, 32.14], [-5.98, 3.36, 32.33], [-8.98, 8.02, 32.06], [-4.35, 5.89, 32.05], [-7.22, 0.73, 31.61], [-5.32, 10.51, 31.92], [-4.84, 1.44, 31.55]], "relaxed_positions_A": [[-7.99, 10.93, 8.36], [-6.0, 4.08, 7.67], [-5.99, 2.85, 9.8], [-7.99, 1.43, 9.92], [-7.99, 11.33, 11.91], [-5.99, 4.22, 11.87], [-5.99, 2.84, 13.89], [-7.99, 1.42, 13.89], [-7.99, 0.0, 15.89], [-5.99, 4.25, 15.89], [-5.99, 2.84, 17.89], [-7.99, 1.42, 17.89], [-7.99, 0.0, 19.89], [-5.99, 4.25, 19.89], [-5.99, 2.84, 21.88], [-7.99, 1.42, 21.88], [-7.99, 0.0, 23.88], [-5.99, 4.25, 23.88], [-5.96, 2.86, 25.91], [-7.98, 1.47, 25.83], [-8.05, 0.04, 27.78], [-5.95, 4.25, 27.97], [-6.03, 2.57, 29.8], [-8.37, 1.56, 29.65], [-7.99, 5.25, 8.36], [-6.0, 9.75, 7.67], [-5.99, 8.52, 9.8], [-7.99, 7.1, 9.92], [-7.99, 5.65, 11.91], [-5.99, 9.89, 11.87], [-5.99, 8.51, 13.89], [-7.99, 7.09, 13.89], [-7.99, 5.67, 15.89], [-5.99, 9.92, 15.89], [-5.99, 8.51, 17.89], [-7.99, 7.09, 17.89], [-7.99, 5.67, 19.89], [-5.99, 9.92, 19.89], [-5.99, 8.51, 21.88], [-7.99, 7.09, 21.88], [-7.99, 5.67, 23.88], [-5.99, 9.92, 23.88], [-6.01, 8.57, 25.95], [-7.97, 7.11, 25.86], [-7.99, 5.61, 27.78], [-6.08, 9.95, 28.03], [-6.34, 8.74, 30.26], [-7.95, 6.91, 29.89], [-4.0, 10.93, 8.36], [-2.0, 4.08, 7.67], [-2.0, 2.85, 9.8], [-4.0, 1.43, 9.92], [-3.99, 11.33, 11.91], [-2.0, 4.22, 11.87], [-2.0, 2.84, 13.89], [-4.0, 1.42, 13.89], [-4.0, 0.0, 15.89], [-2.0, 4.25, 15.89], [-2.0, 2.84, 17.89], [-4.0, 1.42, 17.89], [-4.0, 0.0, 19.89], [-2.0, 4.25, 19.89], [-2.0, 2.84, 21.88], [-4.0, 1.42, 21.88], [-4.0, 0.0, 23.88], [-2.0, 4.25, 23.88], [-2.02, 2.85, 25.9], [-4.0, 1.4, 25.85], [-4.0, 11.22, 27.77], [-2.0, 4.37, 27.85], [-1.87, 3.13, 29.95], [-3.72, 1.52, 29.51], [-4.0, 5.25, 8.36], [-2.0, 9.75, 7.67], [-2.0, 8.52, 9.8], [-4.0, 7.1, 9.92], [-3.99, 5.65, 11.91], [-2.0, 9.89, 11.87], [-2.0, 8.51, 13.89], [-4.0, 7.09, 13.89], [-4.0, 5.67, 15.89], [-2.0, 9.92, 15.89], [-2.0, 8.51, 17.89], [-4.0, 7.09, 17.89], [-4.0, 5.67, 19.89], [-2.0, 9.92, 19.89], [-2.0, 8.51, 21.88], [-4.0, 7.09, 21.88], [-4.0, 5.67, 23.88], [-2.0, 9.92, 23.88], [-2.02, 8.49, 25.89], [-4.04, 7.12, 25.9], [-4.01, 5.78, 27.97], [-2.01, 9.8, 27.97], [-1.9, 8.65, 30.22], [-4.2, 7.32, 30.06], [-0.0, 10.93, 8.36], [-9.99, 4.08, 7.67], [-9.99, 2.85, 9.8], [-0.0, 1.43, 9.92], [-11.98, 11.33, 11.91], [-9.99, 4.22, 11.87], [-9.99, 2.84, 13.89], [0.0, 1.42, 13.89], [0.0, 0.0, 15.89], [-9.99, 4.25, 15.89], [-9.99, 2.84, 17.89], [0.0, 1.42, 17.89], [0.0, 0.0, 19.89], [-9.99, 4.25, 19.89], [-9.99, 2.84, 21.88], [0.0, 1.42, 21.88], [0.0, 0.0, 23.88], [-9.99, 4.25, 23.88], [-10.01, 2.83, 25.91], [-0.03, 1.42, 25.88], [-0.08, 11.31, 27.85], [-10.0, 4.25, 27.93], [-9.75, 3.66, 30.35], [-12.03, 1.51, 29.74], [-0.0, 5.25, 8.36], [-9.99, 9.75, 7.67], [-9.99, 8.52, 9.8], [-0.0, 7.1, 9.92], [-11.98, 5.65, 11.91], [-9.99, 9.89, 11.87], [-9.99, 8.51, 13.89], [0.0, 7.09, 13.89], [0.0, 5.67, 15.89], [-9.99, 9.92, 15.89], [-9.99, 8.51, 17.89], [0.0, 7.09, 17.89], [0.0, 5.67, 19.89], [-9.99, 9.92, 19.89], [-9.99, 8.51, 21.88], [0.0, 7.09, 21.88], [0.0, 5.67, 23.88], [-9.99, 9.92, 23.88], [-9.98, 8.49, 25.84], [0.0, 7.13, 25.81], [-11.96, 5.67, 27.72], [-10.02, 9.95, 27.78], [-9.96, 8.34, 29.56], [-0.04, 6.98, 29.82], [-0.74, 10.82, 42.8], [-1.5, 1.59, 42.19], [-2.55, 5.57, 42.23], [-3.36, 2.97, 41.87], [-1.73, 8.53, 41.79], [-0.17, 6.38, 41.54], [-3.08, -0.04, 41.53], [-11.11, 9.44, 41.21], [-0.45, 3.67, 41.54], [-11.56, 1.05, 41.0], [-10.41, 4.89, 40.93], [-9.8, 7.13, 40.42], [-3.07, 9.32, 39.98], [-1.89, 1.88, 39.88], [-1.03, 10.51, 39.57], [-2.44, 4.85, 39.56], [-10.39, 2.92, 39.28], [-1.42, 7.61, 39.17], [-11.44, 5.69, 38.9], [-9.98, 0.06, 38.9], [-10.93, 8.71, 38.56], [-0.05, 1.19, 38.53], [-0.75, 3.44, 38.03], [-1.45, 5.7, 37.57], [-2.59, 9.53, 37.53], [-3.52, 6.84, 37.25], [-2.01, 1.15, 37.19], [-0.1, 10.57, 36.94], [-3.1, 4.02, 36.83], [-11.02, 2.08, 36.56], [-0.5, 7.72, 36.53], [-11.62, 5.04, 36.2], [-10.45, 8.87, 36.13], [-9.74, 11.13, 35.74], [-3.04, 1.98, 35.22], [-1.93, 5.86, 35.17], [-1.05, 3.17, 34.69], [-2.3, 8.93, 34.84], [-10.53, 7.01, 34.43], [-1.5, 0.37, 34.18], [-11.54, 9.78, 34.2], [-9.98, 4.22, 34.28], [-10.85, 1.28, 33.8], [-0.09, 5.19, 33.74], [-1.18, 7.23, 33.08], [-1.41, 9.58, 32.51], [-2.85, 2.28, 32.74], [-2.85, 11.27, 31.5], [-1.94, 4.72, 32.22], [-11.72, 3.27, 32.17], [-3.56, 8.6, 32.4], [-10.82, 5.82, 31.83], [-0.11, 0.05, 31.7], [-11.4, 8.76, 31.7], [-10.26, 1.53, 31.35], [-6.74, 10.82, 42.8], [-7.5, 1.59, 42.19], [-8.54, 5.57, 42.23], [-9.36, 2.97, 41.87], [-7.73, 8.53, 41.79], [-6.16, 6.38, 41.54], [-9.08, -0.04, 41.53], [-5.11, 9.44, 41.21], [-6.44, 3.67, 41.54], [-5.57, 1.05, 41.0], [-4.42, 4.89, 40.93], [-3.81, 7.13, 40.42], [-9.07, 9.32, 39.98], [-7.89, 1.88, 39.88], [-7.03, 10.51, 39.57], [-8.44, 4.85, 39.56], [-4.4, 2.92, 39.28], [-7.41, 7.61, 39.17], [-5.45, 5.69, 38.9], [-3.98, 0.06, 38.9], [-4.94, 8.71, 38.56], [-6.04, 1.19, 38.53], [-6.74, 3.44, 38.03], [-7.45, 5.7, 37.57], [-8.58, 9.53, 37.53], [-9.52, 6.84, 37.25], [-8.0, 1.15, 37.19], [-6.1, 10.57, 36.94], [-9.1, 4.02, 36.83], [-5.01, 2.07, 36.55], [-6.53, 7.75, 36.5], [-5.59, 5.1, 36.2], [-4.41, 8.88, 36.17], [-3.7, 11.11, 35.73], [-9.08, 2.07, 35.25], [-7.93, 5.94, 35.08], [-6.98, 3.18, 34.9], [-8.45, 8.88, 34.75], [-4.35, 6.99, 34.57], [-7.51, 0.39, 34.37], [-5.67, 9.71, 34.41], [-3.99, 4.07, 34.26], [-4.98, 1.26, 33.91], [-6.02, 5.26, 33.71], [-6.65, 7.48, 33.23], [-7.37, 9.72, 32.68], [-8.7, 2.51, 32.83], [-9.46, 10.75, 32.27], [-8.06, 5.23, 32.22], [-5.95, 3.34, 32.33], [-8.96, 8.03, 32.09], [-4.34, 5.85, 32.08], [-7.15, 0.72, 31.61], [-5.25, 10.51, 31.99], [-4.78, 1.43, 31.56]], "largest_force_eV_per_A": 0.037}, "notes_on_the_results": {"warnings": ["The joined cell has rearranged, moving an atom of Al in Co₂Al₉ by 1.5 Å, and another search could end elsewhere."]}, "run_times": ["structure search with the learned potential PET-MAD and D3 (254 atoms): 898 s on 16 vCPUs (AMD EPYC).", "r²SCAN+rVV10 potentials and edges of a bulk crystal in our DFT code (4 atoms): 7 s on 16 vCPUs (Intel Xeon).", "HSE06 band edges of a bulk crystal in our DFT code (4 atoms): 9 s on 16 vCPUs (AMD EPYC).", "r²SCAN+rVV10 relaxation of a slab in our DFT code, 7 runs (110 to 254 atoms): 172 to 2,220 s each on 16 vCPUs (Intel Xeon).", "r²SCAN+rVV10 single point of a slab in our DFT code, 3 runs (254 atoms): 555 to 1,259 s each on 60 vCPUs (AMD EPYC, Intel Xeon).", "r²SCAN+rVV10 single point of a slab in our DFT code, 4 runs (110 to 144 atoms): 139 to 573 s each on 16 vCPUs (Intel Xeon)."]}